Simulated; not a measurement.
{"material": "P6₃mc AlN(11-20) on Fm-3m Na₂Se(111)", "family": "junctions of semiconductors and insulators", "design": {"substrate": "Na2Se", "film": "AlN", "fit": 1}, "method": "One abrupt interface between two stoichiometric slabs in vacuum, at 0 K, with the film strained to the substrate. Indices are on the axes of each space group's standard setting. Each crystal was relaxed beforehand in r²SCAN+rVV10 in VASP. The learned potential PET-MAD ranked its faces and endings, and with D3 chose the arrangement, and but for magnetic metals and some other magnets set the film's thinning and inner displacements and each slab's far face, which DFT holds as they are. r²SCAN+rVV10 in our DFT code (PAW, 480 eV, dipole correction) relaxed up to 6 Å on each side of the interface, and the same atoms of each slab alone, for up to three pairs of endings. The values are those of the pair with the highest work of separation less the cost of its two cuts, which is the potential's less what the bare slabs gain in DFT. Band edges are those of the unstrained bulk crystals in HSE06, plus any spin–orbit shift from r²SCAN in VASP, lined up by the atoms' potentials in each slab's middle, and followed to the interface along any field there.", "check_against_measurements": {"summary": "The valence offsets were compared with published measurements on 103 pairs, whatever face was measured, and the conduction offsets on 40, many of them derived from measured gaps. They were 0.91 and 0.93 eV off (root mean square). Half of the valence offsets were within 0.38 eV, but 19 missed by over 1 eV, and the worst by 3.9 eV. Sorted afterwards, those with a face that is said to be made neutral by a partly filled plane, or with a warning of a field, did no better than predicting no change, and those with a gap of over 6 eV were about 1.2 eV off. The work and the dipole are unchecked. About a fifth of the library was added after this comparison: most of its magnets, ordered alloys and semimetals, every crystal of over 24 atoms, and those with Pr, Nd or a noble gas.", "properties": {"valence offset": {"bar": "missed, with a mean error in a change of 0.92 eV, against a bar of 0.35 and 1.76 for predicting no change", "least_change_taken_as_resolved": "0.95 eV"}, "conduction offset": {"bar": "missed, with a mean error in a change of 0.70 eV, against a bar of 0.35 and 1.42 for predicting no change", "least_change_taken_as_resolved": "0.95 eV"}}}, "known_limit": "Our DFT code often warns that a k-mesh, which is shifted off Γ, lacks the crystal's symmetry. For 107 bulk crystals with that warning, the HSE06 gaps were within 0.1 eV of VASP's. Its effect on the slabs is untested.", "warnings": ["Nothing tests how far the two crystals would react in time, or whether this interface could be grown. Other faces, endings or oxygen contents can give very different values."], "substrate": {"formula": "Na2Se", "space_group": "Fm-3m", "lattice_lengths_A": [6.736, 6.736, 6.736], "face": "(111)", "cells_in_the_ending": 1, "outer_planes_before_relaxing": "Na, Se at 1.0 Å, Na at 1.9 Å", "on_the_relaxed_bare_face": "each element's outermost atom lies at a depth of 0.0 Å for Na and 0.9 Å for Se", "hse06_gap_eV": 2.95, "r2scan_rvv10_gap_without_spin_orbit_coupling_eV": 2.66, "spin_orbit_coupling_included": true, "bare_ionisation_energy_eV": 4.51, "bare_electron_affinity_eV": 1.56}, "film": {"formula": "AlN", "space_group": "P6_3mc", "lattice_lengths_A": [3.102, 3.102, 4.972], "face": "(11-20)", "cells_in_the_ending": 1, "outer_planes_before_relaxing": "Al₂N₂, Al₂N₂ at 1.6 Å", "on_the_relaxed_bare_face": "each element's outermost atom lies at a depth of 0.0 Å for N and 0.2 Å for Al", "note": "The lattice lengths are the unstrained crystal's, and the bare levels the strained film's.", "hse06_gap_eV": 5.64, "r2scan_rvv10_gap_without_spin_orbit_coupling_eV": 4.88, "spin_orbit_coupling_included": false, "bare_ionisation_energy_eV": 6.79, "bare_electron_affinity_eV": 1.14}, "fit": "3 cells of AlN(11-20) on 4 of Na₂Se(111), with [0001] along [10-1], in 78.6 Å² and 204 atoms; the film is strained by +2.4% and −4.2% in the plane and +0.7% along its normal", "values": {"valence_offset_eV": -0.93, "conduction_offset_eV": 1.77, "work_of_separation_J_per_m2": 0.45, "shortest_distance_across_A": 2.34, "interface_dipole_eV": 1.35, "alignment": "straddling (type I), with the lower conduction edge in Na₂Se and the higher valence edge in Na₂Se"}, "standard_errors": {}, "definitions": {"valence_offset_eV": "The film's valence edge less the substrate's.", "conduction_offset_eV": "The film's conduction edge less the substrate's.", "work_of_separation_J_per_m2": "The energy to part the interface into two relaxed slabs, with the film still strained.", "shortest_distance_across_A": "The shortest distance between an atom of the substrate and one of the film.", "interface_dipole_eV": "How far joining raises the film's levels against the substrate's, from where a common vacuum level puts them."}, "search": ["the learned potential PET-MAD, with D3's dispersion, relaxed 32 placings, and has a work of separation of 0.54 J/m² for this one", "Na₂Se ends, before relaxing and in one cell of its face, in Na, Se at 1.0 Å, Na at 1.9 Å", "AlN ends, before relaxing and in one cell of its face, in Al₂N₂, Al₂N₂ at 1.6 Å"], "other_endings": [], "bonding": "shortest distance across 2.34 Å (N–Na, the film's atom first); contacts within 1.17 times their covalent radii and 0.7 Å of both atoms' shortest: N–Na 3.8 per nm² at 2.34–2.70 Å, Al–Se 1.3 per nm² at 2.77 Å, Al–Na 2.5 per nm² at 2.84–2.88 Å", "structure": {"cell_A": [[4.763, 0.0, 0.0], [0.0, 16.499, 0.0], [0.0, 0.0, 50.4]], "symbols": "Na Se Na Na Se Na Na Se Na Na Se Na Na Se Na Na Se Na Na Se Na Na Se Na Na Se Na Na Se Na Na Se Na Na Se Na Na Se Na Na Se Na Na Se Na Na Se Na Na Se Na Na Se Na Na Se Na Na Se Na Al Al N N Al Al N N Al Al N N Al Al N N Al Al N N Al Al N N Al Al N N Al Al N N Al Al N N Al Al N N Al Al N N Al Al N N Al Al N N Al Al N N Al Al N N Al Al N N Al Al N N Al Al N N Al Al N N Al Al N N Al Al N N Al Al N N Al Al N N Al Al N N Al Al N N Al Al N N Al Al N N Al Al N N Al Al N N Al Al N N Al Al N N Al Al N N Al Al N N Al Al N N Al Al N N Al Al N N", "substrate_atoms": 60, "positions_from_the_learned_potential_A": [[2.39, 1.38, 6.85], [0.01, 2.75, 7.72], [0.01, 0.01, 8.75], [4.76, 2.75, 10.67], [0.0, 0.0, 11.65], [2.38, 1.37, 12.62], [0.0, 0.0, 14.56], [2.38, 1.37, 15.54], [0.0, 2.75, 16.51], [2.38, 1.37, 18.45], [0.0, 2.75, 19.43], [4.76, 0.02, 20.36], [0.01, 2.81, 22.39], [4.73, 0.14, 23.19], [2.36, 1.3, 24.25], [0.0, 5.5, 6.85], [2.39, 6.88, 7.72], [2.39, 4.13, 8.75], [2.38, 6.87, 10.67], [2.38, 4.12, 11.65], [0.0, 5.5, 12.62], [2.38, 4.12, 14.56], [0.0, 5.5, 15.54], [2.38, 6.87, 16.51], [0.0, 5.5, 18.45], [2.38, 6.87, 19.43], [2.39, 4.12, 20.42], [2.39, 6.76, 22.45], [2.42, 4.14, 23.56], [0.02, 5.34, 24.45], [2.39, 9.63, 6.85], [0.01, 11.0, 7.72], [0.01, 8.26, 8.75], [4.76, 11.0, 10.67], [0.0, 8.25, 11.65], [2.38, 9.62, 12.62], [0.0, 8.25, 14.56], [2.38, 9.62, 15.54], [0.0, 11.0, 16.51], [2.38, 9.62, 18.45], [0.0, 11.0, 19.43], [0.0, 8.23, 20.45], [4.72, 11.09, 22.33], [4.76, 8.02, 23.47], [2.32, 9.58, 23.95], [0.0, 13.75, 6.85], [2.39, 15.12, 7.72], [2.39, 12.38, 8.75], [2.38, 15.12, 10.67], [2.38, 12.37, 11.65], [0.0, 13.75, 12.62], [2.38, 12.37, 14.56], [0.0, 13.75, 15.54], [2.38, 15.12, 16.51], [0.0, 13.75, 18.45], [2.38, 15.12, 19.43], [2.37, 12.38, 20.33], [2.35, 15.19, 22.25], [2.33, 12.4, 23.12], [4.71, 13.97, 23.98], [4.54, 16.12, 43.38], [2.16, 12.14, 43.37], [2.77, 15.96, 43.55], [0.39, 12.3, 43.55], [4.63, 13.23, 42.04], [2.24, 15.03, 42.04], [2.75, 13.22, 42.0], [0.37, 15.04, 42.0], [4.62, 15.97, 40.42], [2.24, 12.29, 40.42], [2.74, 15.96, 40.44], [0.36, 12.3, 40.44], [4.62, 13.22, 38.88], [2.24, 15.04, 38.88], [2.74, 13.22, 38.88], [0.36, 15.04, 38.88], [4.62, 15.97, 37.32], [2.24, 12.29, 37.32], [2.74, 15.97, 37.32], [0.36, 12.29, 37.32], [4.62, 13.22, 35.76], [2.24, 15.04, 35.76], [2.74, 13.22, 35.76], [0.36, 15.04, 35.76], [4.62, 15.97, 34.2], [2.24, 12.29, 34.2], [2.74, 15.97, 34.2], [0.36, 12.29, 34.2], [4.62, 13.22, 32.64], [2.24, 15.04, 32.64], [2.74, 13.22, 32.64], [0.36, 15.04, 32.64], [4.62, 15.99, 31.09], [2.24, 12.28, 31.12], [2.74, 16.0, 31.09], [0.37, 12.27, 31.12], [4.62, 13.24, 29.62], [2.24, 15.05, 29.57], [2.75, 13.24, 29.59], [0.36, 15.05, 29.53], [4.62, 15.96, 27.93], [2.25, 12.28, 28.04], [2.75, 15.96, 27.97], [0.39, 12.27, 28.1], [4.54, 13.31, 26.77], [2.16, 14.83, 26.65], [2.8, 13.17, 26.53], [0.39, 14.96, 26.43], [4.54, 10.63, 43.38], [2.16, 6.64, 43.37], [2.77, 10.46, 43.55], [0.39, 6.8, 43.55], [4.63, 7.73, 42.04], [2.24, 9.53, 42.04], [2.75, 7.72, 42.0], [0.37, 9.54, 42.0], [4.62, 10.47, 40.42], [2.24, 6.79, 40.42], [2.74, 10.46, 40.44], [0.36, 6.8, 40.44], [4.62, 7.72, 38.88], [2.24, 9.54, 38.88], [2.74, 7.72, 38.88], [0.36, 9.54, 38.88], [4.62, 10.47, 37.32], [2.24, 6.79, 37.32], [2.74, 10.47, 37.32], [0.36, 6.79, 37.32], [4.62, 7.72, 35.76], [2.24, 9.54, 35.76], [2.74, 7.72, 35.76], [0.36, 9.54, 35.76], [4.62, 10.47, 34.2], [2.24, 6.79, 34.2], [2.74, 10.47, 34.2], [0.36, 6.79, 34.2], [4.62, 7.72, 32.64], [2.24, 9.54, 32.64], [2.74, 7.72, 32.64], [0.36, 9.54, 32.64], [4.62, 10.45, 31.1], [2.24, 6.78, 31.06], [2.75, 10.47, 31.1], [0.35, 6.79, 31.05], [4.62, 7.69, 29.46], [2.24, 9.5, 29.6], [2.73, 7.68, 29.46], [0.37, 9.51, 29.55], [4.63, 10.48, 28.02], [2.24, 6.8, 27.81], [2.77, 10.5, 28.09], [0.35, 6.83, 27.79], [4.56, 7.97, 26.31], [2.13, 9.44, 26.77], [2.75, 7.83, 26.34], [0.4, 9.69, 26.46], [4.54, 5.13, 43.38], [2.16, 1.14, 43.37], [2.77, 4.96, 43.55], [0.39, 1.3, 43.55], [4.63, 2.23, 42.04], [2.24, 4.03, 42.04], [2.75, 2.22, 42.0], [0.37, 4.04, 42.0], [4.62, 4.97, 40.42], [2.24, 1.29, 40.42], [2.74, 4.96, 40.44], [0.36, 1.3, 40.44], [4.62, 2.22, 38.88], [2.24, 4.04, 38.88], [2.74, 2.22, 38.88], [0.36, 4.04, 38.88], [4.62, 4.97, 37.32], [2.24, 1.29, 37.32], [2.74, 4.97, 37.32], [0.36, 1.29, 37.32], [4.62, 2.22, 35.76], [2.24, 4.04, 35.76], [2.74, 2.22, 35.76], [0.36, 4.04, 35.76], [4.62, 4.97, 34.2], [2.24, 1.29, 34.2], [2.74, 4.97, 34.2], [0.36, 1.29, 34.2], [4.62, 2.22, 32.64], [2.24, 4.04, 32.64], [2.74, 2.22, 32.64], [0.36, 4.04, 32.64], [4.62, 4.96, 31.05], [2.24, 1.32, 31.07], [2.74, 4.96, 31.04], [0.36, 1.31, 31.07], [4.62, 2.24, 29.52], [2.24, 4.06, 29.44], [2.73, 2.23, 29.49], [0.35, 4.07, 29.45], [4.62, 4.99, 27.83], [2.23, 1.28, 27.93], [2.73, 4.96, 27.8], [0.36, 1.27, 27.95], [4.52, 2.33, 26.58], [2.18, 3.9, 26.3], [2.74, 2.15, 26.39], [0.36, 4.0, 26.34]], "relaxed_positions_A": [[2.39, 1.38, 6.85], [0.01, 2.75, 7.72], [0.01, 0.01, 8.75], [4.76, 2.75, 10.67], [0.0, 0.0, 11.65], [2.38, 1.37, 12.62], [0.0, 0.0, 14.56], [2.38, 1.37, 15.54], [0.0, 2.75, 16.51], [2.38, 1.37, 18.45], [0.0, 2.75, 19.43], [4.76, 0.02, 20.35], [0.02, 2.82, 22.38], [4.75, 0.15, 23.19], [2.38, 1.3, 24.26], [0.0, 5.5, 6.85], [2.39, 6.88, 7.72], [2.39, 4.13, 8.75], [2.38, 6.87, 10.67], [2.38, 4.12, 11.65], [0.0, 5.5, 12.62], [2.38, 4.12, 14.56], [0.0, 5.5, 15.54], [2.38, 6.87, 16.51], [0.0, 5.5, 18.45], [2.38, 6.87, 19.43], [2.39, 4.12, 20.41], [2.39, 6.76, 22.45], [2.43, 4.14, 23.56], [0.02, 5.33, 24.46], [2.39, 9.63, 6.85], [0.01, 11.0, 7.72], [0.01, 8.26, 8.75], [4.76, 11.0, 10.67], [0.0, 8.25, 11.65], [2.38, 9.62, 12.62], [0.0, 8.25, 14.56], [2.38, 9.62, 15.54], [0.0, 11.0, 16.51], [2.38, 9.62, 18.45], [0.0, 11.0, 19.43], [0.0, 8.23, 20.46], [4.72, 11.08, 22.33], [4.77, 8.03, 23.47], [2.33, 9.59, 23.95], [0.0, 13.75, 6.85], [2.39, 15.12, 7.72], [2.39, 12.38, 8.75], [2.38, 15.12, 10.67], [2.38, 12.37, 11.65], [0.0, 13.75, 12.62], [2.38, 12.37, 14.56], [0.0, 13.75, 15.54], [2.38, 15.12, 16.51], [0.0, 13.75, 18.45], [2.38, 15.12, 19.43], [2.37, 12.38, 20.33], [2.36, 15.2, 22.25], [2.33, 12.41, 23.14], [4.72, 13.97, 23.97], [4.54, 16.12, 43.4], [2.15, 12.13, 43.4], [2.77, 15.95, 43.57], [0.39, 12.3, 43.57], [4.63, 13.22, 42.06], [2.24, 15.03, 42.07], [2.75, 13.22, 42.03], [0.37, 15.04, 42.03], [4.62, 15.97, 40.45], [2.24, 12.28, 40.45], [2.74, 15.96, 40.47], [0.36, 12.29, 40.47], [4.62, 13.21, 38.9], [2.24, 15.04, 38.9], [2.74, 13.22, 38.9], [0.36, 15.03, 38.9], [4.62, 15.96, 37.35], [2.24, 12.29, 37.35], [2.74, 15.97, 37.35], [0.36, 12.28, 37.35], [4.62, 13.21, 35.79], [2.24, 15.04, 35.79], [2.74, 13.22, 35.79], [0.36, 15.03, 35.79], [4.62, 15.96, 34.22], [2.24, 12.29, 34.23], [2.74, 15.97, 34.22], [0.36, 12.28, 34.23], [4.62, 13.21, 32.66], [2.24, 15.04, 32.66], [2.74, 13.22, 32.66], [0.36, 15.03, 32.66], [4.62, 15.98, 31.11], [2.24, 12.28, 31.13], [2.74, 15.99, 31.12], [0.37, 12.27, 31.14], [4.62, 13.23, 29.64], [2.24, 15.05, 29.58], [2.75, 13.23, 29.61], [0.36, 15.05, 29.55], [4.62, 15.96, 27.94], [2.25, 12.27, 28.06], [2.75, 15.96, 27.99], [0.39, 12.26, 28.12], [4.55, 13.29, 26.76], [2.17, 14.83, 26.66], [2.8, 13.17, 26.55], [0.39, 14.96, 26.45], [4.54, 10.62, 43.4], [2.15, 6.63, 43.4], [2.77, 10.45, 43.57], [0.39, 6.8, 43.57], [4.63, 7.72, 42.06], [2.24, 9.53, 42.07], [2.75, 7.72, 42.03], [0.37, 9.54, 42.03], [4.62, 10.47, 40.45], [2.24, 6.78, 40.45], [2.74, 10.46, 40.47], [0.36, 6.79, 40.47], [4.62, 7.71, 38.9], [2.24, 9.54, 38.9], [2.74, 7.72, 38.9], [0.36, 9.53, 38.9], [4.62, 10.46, 37.35], [2.24, 6.79, 37.35], [2.74, 10.47, 37.35], [0.36, 6.79, 37.35], [4.62, 7.71, 35.79], [2.24, 9.54, 35.79], [2.74, 7.72, 35.79], [0.36, 9.54, 35.79], [4.62, 10.46, 34.22], [2.24, 6.79, 34.23], [2.74, 10.47, 34.22], [0.36, 6.79, 34.23], [4.62, 7.71, 32.66], [2.24, 9.54, 32.66], [2.74, 7.72, 32.66], [0.36, 9.54, 32.66], [4.62, 10.45, 31.12], [2.24, 6.78, 31.08], [2.75, 10.46, 31.13], [0.36, 6.78, 31.07], [4.62, 7.68, 29.47], [2.24, 9.49, 29.62], [2.73, 7.67, 29.49], [0.37, 9.51, 29.58], [4.62, 10.47, 28.03], [2.24, 6.79, 27.83], [2.77, 10.49, 28.11], [0.35, 6.82, 27.82], [4.56, 7.97, 26.32], [2.13, 9.44, 26.78], [2.76, 7.82, 26.37], [0.4, 9.68, 26.47], [4.54, 5.12, 43.4], [2.15, 1.13, 43.4], [2.77, 4.96, 43.57], [0.39, 1.3, 43.57], [4.63, 2.22, 42.06], [2.24, 4.03, 42.07], [2.75, 2.22, 42.03], [0.37, 4.04, 42.03], [4.62, 4.97, 40.45], [2.24, 1.28, 40.45], [2.74, 4.96, 40.47], [0.36, 1.29, 40.47], [4.62, 2.22, 38.9], [2.24, 4.04, 38.9], [2.74, 2.22, 38.9], [0.36, 4.03, 38.9], [4.62, 4.96, 37.35], [2.24, 1.29, 37.35], [2.74, 4.97, 37.35], [0.36, 1.29, 37.35], [4.62, 2.21, 35.79], [2.24, 4.04, 35.79], [2.74, 2.22, 35.79], [0.36, 4.04, 35.79], [4.62, 4.96, 34.22], [2.24, 1.29, 34.23], [2.74, 4.97, 34.22], [0.36, 1.29, 34.23], [4.62, 2.21, 32.66], [2.24, 4.04, 32.66], [2.74, 2.22, 32.66], [0.36, 4.04, 32.66], [4.62, 4.96, 31.07], [2.24, 1.32, 31.09], [2.74, 4.95, 31.07], [0.36, 1.3, 31.09], [4.62, 2.24, 29.54], [2.24, 4.06, 29.46], [2.74, 2.22, 29.52], [0.35, 4.07, 29.48], [4.62, 4.99, 27.85], [2.23, 1.28, 27.94], [2.73, 4.96, 27.83], [0.36, 1.26, 27.98], [4.52, 2.33, 26.59], [2.18, 3.9, 26.31], [2.75, 2.15, 26.41], [0.37, 4.0, 26.37]], "largest_force_eV_per_A": 0.04}, "run_times": ["structure search with the learned potential PET-MAD and D3 (204 atoms): 531 s on 16 vCPUs (AMD EPYC).", "r²SCAN+rVV10 potentials and edges of a bulk crystal in our DFT code, 2 runs (3 to 4 atoms): 4 s each on 16 vCPUs (AMD EPYC).", "HSE06 band edges of a bulk crystal in our DFT code, 2 runs (3 to 4 atoms): 5 to 8 s each on 16 vCPUs (AMD EPYC, Intel Xeon).", "r²SCAN+rVV10 relaxation of a slab in our DFT code, 3 runs (60 to 204 atoms): 81 to 573 s each on 16 vCPUs (AMD EPYC, Intel Xeon).", "r²SCAN+rVV10 single point of a slab in our DFT code, 3 runs (60 to 204 atoms): 56 to 255 s each on 16 vCPUs (AMD EPYC)."]}